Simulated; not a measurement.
{"subject": "Diffusion of Al in place of Si, with one Si vacancy, along the Σ11 (113)[1-10] symmetric tilt boundary of NiSi2 (fluorite)", "series": ["Vacancies, alone or with a guest, diffusing along the Σ11 (113)[1-10] symmetric tilt boundary of NiSi2 (fluorite), in which the moving element changes", "Diffusion of Al in place of Si, with one Si vacancy, along grain boundaries of NiSi2 (fluorite), in which the boundary changes"], "method": "Plane-wave PAW r²SCAN, at a cutoff of 480 eV, with no spin–orbit coupling, zero-point energy, tunnelling or entropy. The periodic cell has 126 sites and one defect, 8.5 Å from its images. Its size is fixed, as are the atoms at its second boundary, 11.7 Å away. The perfect crystal's cell has 96 sites, and meshes that are about as dense. A learned potential proposed the defect's forms and the hops between them, some of several atoms at once, within about 4.5 Å of the boundary. An optimiser of ours then relaxed on r²SCAN's forces the forms that might be lowest, and the forms and saddles of the lowest routes, aiming at 0.03 eV/Å, on 5 k-points and with a Gaussian smearing of 0.25 eV. Those runs had no spin. It passed by those of the host's hops that the potential, corrected by the case's DFT results, put about 0.3 eV or more under their route's top. Hops in which atoms pass from site to site in a ring round the cell, or that take an antisite about half its width from the rest of the defect, were left out. Each relaxed hop was traced from end to end, in steps that move no atom by more than about 1 Å, so a short one may have no points but its ends and its top. No frequencies were calculated. Each energy is a single point on 35 k-points, with a search for lower electronic states, extrapolated from a smearing of 0.15 eV. There the program solves a few k-points and interpolates to the rest, and the search's trials take a coarser mesh. The other methods are such single points on r²SCAN's deciding structures, on 35 k-points, scaled to their own volume of NiSi2: PBEsol (360 eV, lengths × 1.0007) and RPBE (360 eV, lengths × 1.0174). Lengths, charges and moments are r²SCAN's. A route is a chain of hops that carries Al on without end, at least partly along the named direction, and its migration barrier is its highest point over that defect's lowest form. A guest and its vacancy or extra atom travel together, within about half the cell's width, so routes on which they part are left out. Of the host's atoms only Si was sent from site to site, so forms and routes with antisites weren't sought, though any that turned up count. They could raise or lower the barrier. Each migration barrier counts from the lowest state in its own cell, so where the boundary binds the mover it can have a higher one than the crystal and still carry more.", "known_errors": "In random cases without a gap, a second search, twice as hard and on another potential, changed the easiest direction's value by 0.03 eV on average (2% of the mean value), and by over 0.1 eV in 4 of 32, and the other direction's by 0.02 eV on average (1% of the mean value), and by over 0.1 eV in 3 of 32. In tests, mostly of metals' grain boundaries, a new search in a cell of about twice the area changed the easiest direction's value by 0.15 eV on average (8% of the mean value), and by over 0.1 eV in 7 of 12, and the other direction's by 0.13 eV on average (6% of the mean value), and by over 0.1 eV in 3 of 11. One ordered boundary or interface at 0 K isn't a real one, which is more disordered and has many routes. ", "lab_check": "Too few measurements could be compared to pass or fail our migration barriers in conducting compounds. The mean error of r²SCAN was 1.56 eV for 3 loosely measured activation energies of guests in films of TiN (205% of their size, with all of ours too high). Such measurements disagree widely, and a film may have open gaps between its grains.", "clean_boundary": {"method": "r²SCAN", "crystal": "fluorite", "sigma": 11, "disorientation_deg": 50.48, "energy_J_m2": 0.734, "excess_volume_A": 0.31, "work_of_separation_J_m2": 2.15, "roomiest_hole_radius_A": 2.31, "roomiest_hole_radius_in_the_bulk_A": 2.33, "repeat_in_coincidence_cells": 1, "found_by": "A search of 2,707 trials on interatomic potentials, ranked by the learned PET-MAD, varied the grains' slide, the boundary's number of atoms and its repeat, at the crystal's composition. r²SCAN relaxed the lowest candidates, and this is the lowest of those that ended soundly, or the simplest that ties with it.", "parted_faces": "That work of separation is to the faces that its cut leaves. "}, "in_the_perfect_crystal": [{"defect": "Al in place of Si, with one Si vacancy", "searched": {"PET-MAD": {"starts": 105, "forms": 8, "paths": 13}, "r²SCAN": {"forms": 5, "paths": 2}}, "forms": [{"form": "A", "Al": {"neighbours_A": {"Ni": [2.39, 2.39, 2.39, 2.41], "Si": [2.68, 2.68, 2.68, 2.69, 2.69, 2.69]}, "next_atom_beyond_those_A": 3.8, "Voronoi_volume_A3": 14.4, "from_the_nearest_Si_site_A": 0.01, "Bader_charge_e": 2.2}, "emptiest_Si_site_before_it_was_emptied": {"neighbours_A": {"Ni": [2.33, 2.33, 2.33, 2.33], "Si": [2.69, 2.69, 2.69, 2.69, 2.69, 2.69]}, "next_atom_beyond_those_A": 3.81, "Voronoi_volume_A3": 14.0}, "nearest_atom_to_that_site_now_A": 2.43, "Al_to_that_A": 4.65, "over_the_lowest_form_eV": {"r²SCAN": 0.0}}, {"form": "B", "Al": {"neighbours_A": {"Ni": [2.39, 2.39, 2.39, 2.4], "Si": [2.68, 2.68, 2.68, 2.68, 2.69, 2.69]}, "next_atom_beyond_those_A": 3.81, "Voronoi_volume_A3": 14.4, "from_the_nearest_Si_site_A": 0.0, "Bader_charge_e": 2.2}, "emptiest_Si_site_before_it_was_emptied": {"neighbours_A": {"Ni": [2.33, 2.33, 2.33, 2.33], "Si": [2.69, 2.69, 2.69, 2.69, 2.69, 2.69]}, "next_atom_beyond_those_A": 3.81, "Voronoi_volume_A3": 14.0}, "nearest_atom_to_that_site_now_A": 2.43, "Al_to_that_A": 6.02, "over_the_lowest_form_eV": {"r²SCAN": 0.02}}, {"form": "C", "Al": {"neighbours_A": {"Ni": [2.39, 2.39, 2.39, 2.39], "Si": [2.68, 2.68, 2.68, 2.68, 2.76, 2.76]}, "next_atom_beyond_those_A": 3.81, "Voronoi_volume_A3": 14.6, "from_the_nearest_Si_site_A": 0.0, "Bader_charge_e": 2.18}, "emptiest_Si_site_before_it_was_emptied": {"neighbours_A": {"Ni": [2.33, 2.33, 2.33, 2.33], "Si": [2.69, 2.69, 2.69, 2.69, 2.69, 2.69]}, "next_atom_beyond_those_A": 3.81, "Voronoi_volume_A3": 14.0}, "nearest_atom_to_that_site_now_A": 2.42, "Al_to_that_A": 5.39, "over_the_lowest_form_eV": {"r²SCAN": 0.06}}, {"form": "D", "Al": {"neighbours_A": {"Ni": [2.36, 2.4, 2.4, 2.41], "Si": [2.67, 2.68, 2.68, 2.69, 2.69, 2.69]}, "next_atom_beyond_those_A": 3.8, "Voronoi_volume_A3": 14.4, "from_the_nearest_Si_site_A": 0.02, "Bader_charge_e": 2.2}, "emptiest_Si_site_before_it_was_emptied": {"neighbours_A": {"Ni": [2.33, 2.33, 2.33, 2.33], "Si": [2.69, 2.69, 2.69, 2.69, 2.69, 2.69]}, "next_atom_beyond_those_A": 3.81, "Voronoi_volume_A3": 14.0}, "nearest_atom_to_that_site_now_A": 2.41, "Al_to_that_A": 3.79, "over_the_lowest_form_eV": {"r²SCAN": 0.07}}, {"form": "E", "Al": {"neighbours_A": {"Ni": [2.38, 2.38, 2.46, 2.47], "Si": [2.67, 2.68, 2.68, 2.68, 2.8]}, "next_atom_beyond_those_A": 3.64, "Voronoi_volume_A3": 16.0, "from_the_nearest_Si_site_A": 0.13, "Bader_charge_e": 2.09}, "emptiest_Si_site_before_it_was_emptied": {"neighbours_A": {"Ni": [2.33, 2.33, 2.33, 2.33], "Si": [2.69, 2.69, 2.69, 2.69, 2.69, 2.69]}, "next_atom_beyond_those_A": 3.81, "Voronoi_volume_A3": 14.0}, "nearest_atom_to_that_site_now_A": 2.43, "Al_to_that_A": 2.56, "over_the_lowest_form_eV": {"r²SCAN": 0.26}}], "main_hops": [{"hop": 1, "between_forms": ["E", "E"], "atoms_that_move_A": [["Al", 2.44]], "Al_at_the_top": {"neighbours_A": {"Ni": [2.19, 2.19]}, "next_atom_beyond_those_A": 2.96, "Voronoi_volume_A3": 17.9, "Bader_charge_e": 1.92}, "top_over_its_two_ends_eV": {"r²SCAN": [0.98, 0.98]}, "top_over_the_lowest_form_eV": {"r²SCAN": 1.24}}, {"hop": 2, "between_forms": ["D", "E"], "atoms_that_move_A": [["Si", 2.5]], "Si_at_the_top": {"neighbours_A": {"Ni": [2.12, 2.14]}, "next_atom_beyond_those_A": 2.78, "Voronoi_volume_A3": 17.6, "Bader_charge_e": 0.6}, "top_over_its_two_ends_eV": {"r²SCAN": [1.38, 1.18]}, "top_over_the_lowest_form_eV": {"r²SCAN": 1.44}}], "lowest_route_in_any_direction": {"hops_in_a_repeat": 10, "repeat_A": 5.38, "highest_hop": 2, "migration_barrier_eV": {"r²SCAN": 1.44, "PBEsol": 1.31, "RPBE": 1.26}}}], "at_the_boundary": [{"defect": "Al in place of Si, with one Si vacancy", "searched": {"PET-MAD": {"starts": 523, "forms": 175, "paths": 569}, "r²SCAN": {"forms": 33, "paths": 21, "further_tops_looked_at": 32}}, "forms": [{"form": "A", "Al": {"height_A": 0.0, "neighbours_A": {"Ni": [2.44, 2.66, 2.66, 2.7, 2.71], "Si": [2.73, 2.84, 2.85, 2.89, 2.89, 2.91, 3.29, 3.3]}, "next_atom_beyond_those_A": 3.99, "Voronoi_volume_A3": 17.2, "from_the_nearest_Si_site_A": 0.58, "Bader_charge_e": 1.85}, "emptiest_Si_site_before_it_was_emptied": {"height_A": 0.0, "neighbours_A": {"Ni": [2.37, 2.37, 2.4], "Si": [2.4, 2.45, 2.66, 2.66]}, "next_atom_beyond_those_A": 3.23, "Voronoi_volume_A3": 14.8}, "nearest_atom_to_that_site_now_A": 1.6, "Al_to_that_A": 4.38, "host_atoms_well_off_their_sites": 3, "over_the_lowest_form_eV": {"r²SCAN": 0.0}}, {"form": "B", "Al": {"height_A": 1.25, "neighbours_A": {"Ni": [2.42, 2.45, 2.45, 2.48], "Si": [2.54, 2.71, 2.72, 2.74, 2.78]}, "next_atom_beyond_those_A": 3.54, "Voronoi_volume_A3": 16.0, "from_the_nearest_Si_site_A": 0.18, "Bader_charge_e": 2.03}, "emptiest_Si_site_before_it_was_emptied": {"height_A": 0.0, "neighbours_A": {"Ni": [2.37, 2.37, 2.4], "Si": [2.4, 2.45, 2.66, 2.66]}, "next_atom_beyond_those_A": 3.23, "Voronoi_volume_A3": 14.8}, "nearest_atom_to_that_site_now_A": 1.66, "Al_to_that_A": 2.52, "host_atoms_well_off_their_sites": 1, "over_the_lowest_form_eV": {"r²SCAN": 0.76}}, {"form": "C", "Al": {"height_A": 0.03, "neighbours_A": {"Ni": [2.46, 2.65, 2.7, 2.71, 2.72], "Si": [2.72, 2.87, 2.88, 2.89, 2.9, 2.91]}, "next_atom_beyond_those_A": 3.2, "Voronoi_volume_A3": 17.3, "from_the_nearest_Si_site_A": 0.56, "Bader_charge_e": 1.84}, "emptiest_Si_site_before_it_was_emptied": {"height_A": 1.33, "neighbours_A": {"Ni": [2.34, 2.35, 2.38, 2.41], "Si": [2.6, 2.66, 2.66, 2.74, 2.76]}, "next_atom_beyond_those_A": 3.23, "Voronoi_volume_A3": 14.8}, "nearest_atom_to_that_site_now_A": 2.2, "Al_to_that_A": 4.73, "host_atoms_well_off_their_sites": 2, "over_the_lowest_form_eV": {"r²SCAN": 1.07}}, {"form": "D", "Al": {"height_A": 0.08, "neighbours_A": {"Ni": [2.46, 2.58, 2.69, 2.69, 2.79], "Si": [2.63, 2.7, 2.82, 2.86, 2.91, 2.94]}, "next_atom_beyond_those_A": 3.19, "Voronoi_volume_A3": 16.0, "from_the_nearest_Si_site_A": 0.45, "Bader_charge_e": 1.93}, "emptiest_Si_site_before_it_was_emptied": {"height_A": 2.09, "neighbours_A": {"Ni": [2.33, 2.34, 2.36, 2.38], "Si": [2.54, 2.6, 2.71, 2.74, 2.76, 2.85]}, "next_atom_beyond_those_A": 3.77, "Voronoi_volume_A3": 14.1}, "nearest_atom_to_that_site_now_A": 2.12, "Al_to_that_A": 4.05, "over_the_lowest_form_eV": {"r²SCAN": 1.4}}, {"form": "E", "Al": {"height_A": 2.13, "neighbours_A": {"Ni": [2.41, 2.44, 2.51, 2.55], "Si": [2.51, 2.66, 2.69, 2.69, 2.72]}, "next_atom_beyond_those_A": 3.65, "Voronoi_volume_A3": 16.0, "from_the_nearest_Si_site_A": 0.13, "Bader_charge_e": 2.08}, "emptiest_Si_site_before_it_was_emptied": {"height_A": 3.06, "neighbours_A": {"Ni": [2.25, 2.29, 2.37, 2.38], "Si": [2.56, 2.66, 2.69, 2.76, 2.85]}, "next_atom_beyond_those_A": 3.28, "Voronoi_volume_A3": 14.5}, "nearest_atom_to_that_site_now_A": 2.35, "Al_to_that_A": 2.72, "host_atoms_well_off_their_sites": 2, "over_the_lowest_form_eV": {"r²SCAN": 1.6}}, {"form": "F", "Al": {"height_A": 0.75, "neighbours_A": {"Ni": [2.32, 2.37, 2.59], "Si": [2.52, 2.65, 2.71, 2.76, 2.78]}, "next_atom_beyond_those_A": 3.28, "Voronoi_volume_A3": 16.6, "from_the_nearest_Si_site_A": 0.94, "Bader_charge_e": 1.98}, "emptiest_Si_site_before_it_was_emptied": {"height_A": 1.33, "neighbours_A": {"Ni": [2.34, 2.35, 2.38, 2.41], "Si": [2.6, 2.66, 2.66, 2.74, 2.76]}, "next_atom_beyond_those_A": 3.23, "Voronoi_volume_A3": 14.8}, "nearest_atom_to_that_site_now_A": 2.22, "Al_to_that_A": 2.22, "host_atoms_well_off_their_sites": 1, "over_the_lowest_form_eV": {"r²SCAN": 1.66}}, {"form": "G", "Al": {"height_A": 1.16, "neighbours_A": {"Ni": [2.47, 2.48, 2.51, 2.52], "Si": [2.62, 2.67, 2.8, 2.86, 2.99]}, "next_atom_beyond_those_A": 3.53, "Voronoi_volume_A3": 17.2, "from_the_nearest_Si_site_A": 0.17, "Bader_charge_e": 1.89}, "emptiest_Si_site_before_it_was_emptied": {"height_A": 1.33, "neighbours_A": {"Ni": [2.34, 2.35, 2.38, 2.41], "Si": [2.6, 2.66, 2.66, 2.74, 2.76]}, "next_atom_beyond_those_A": 3.23, "Voronoi_volume_A3": 14.8}, "nearest_atom_to_that_site_now_A": 2.38, "Al_to_that_A": 2.49, "over_the_lowest_form_eV": {"r²SCAN": 1.81}}, {"form": "H", "Al": {"height_A": 1.32, "neighbours_A": {"Ni": [2.42, 2.43, 2.43, 2.45], "Si": [2.64, 2.67, 2.67, 2.74, 2.75]}, "next_atom_beyond_those_A": 3.15, "Voronoi_volume_A3": 15.3, "from_the_nearest_Si_site_A": 0.05, "Bader_charge_e": 2.06}, "emptiest_Si_site_before_it_was_emptied": {"height_A": 2.09, "neighbours_A": {"Ni": [2.33, 2.34, 2.36, 2.38], "Si": [2.54, 2.6, 2.71, 2.74, 2.76, 2.85]}, "next_atom_beyond_those_A": 3.77, "Voronoi_volume_A3": 14.1}, "nearest_atom_to_that_site_now_A": 2.3, "Al_to_that_A": 4.25, "over_the_lowest_form_eV": {"r²SCAN": 1.93}}, {"form": "I", "Al": {"height_A": 2.97, "neighbours_A": {"Ni": [2.39, 2.44, 2.45, 2.49], "Si": [2.62, 2.63, 2.67, 2.75, 2.85]}, "next_atom_beyond_those_A": 3.18, "Voronoi_volume_A3": 15.7, "from_the_nearest_Si_site_A": 0.26, "Bader_charge_e": 2.06}, "emptiest_Si_site_before_it_was_emptied": {"height_A": 2.09, "neighbours_A": {"Ni": [2.33, 2.34, 2.36, 2.38], "Si": [2.54, 2.6, 2.71, 2.74, 2.76, 2.85]}, "next_atom_beyond_those_A": 3.77, "Voronoi_volume_A3": 14.1}, "nearest_atom_to_that_site_now_A": 2.31, "Al_to_that_A": 2.61, "host_atoms_well_off_their_sites": 2, "over_the_lowest_form_eV": {"r²SCAN": 1.95}}], "main_hops": [{"hop": 1, "between_forms": ["B", "F"], "atoms_that_move_A": [["Al", 2.06]], "Al_at_the_top": {"height_A": 1.03, "neighbours_A": {"Ni": [2.26, 2.26]}, "next_atom_beyond_those_A": 2.66, "Voronoi_volume_A3": 17.4, "Bader_charge_e": 1.88}, "top_over_its_two_ends_eV": {"r²SCAN": [1.03, 0.12]}, "top_over_the_lowest_form_eV": {"r²SCAN": 1.78}}, {"hop": 2, "between_forms": ["one that isn't listed", "one that isn't listed"], "atoms_that_move_A": [["Si", 2.44]], "Si_at_the_top": {"height_A": 1.43, "neighbours_A": {"Ni": [2.15, 2.18]}, "next_atom_beyond_those_A": 2.55, "Voronoi_volume_A3": 18.2, "Bader_charge_e": 0.57}, "top_over_the_lowest_form_eV": {"r²SCAN": 2.12}}, {"hop": 3, "between_forms": ["C", "D"], "atoms_that_move_A": [["Si", 2.5], ["Si", 1.01]], "Si_at_the_top": {"height_A": 1.42, "neighbours_A": {"Ni": [2.15, 2.18]}, "next_atom_beyond_those_A": 2.55, "Voronoi_volume_A3": 18.2, "Bader_charge_e": 0.56}, "top_over_its_two_ends_eV": {"r²SCAN": [1.06, 0.73]}, "top_over_the_lowest_form_eV": {"r²SCAN": 2.13}}, {"hop": 4, "between_forms": ["E", "I"], "atoms_that_move_A": [["Al", 2.48]], "Al_at_the_top": {"height_A": 2.68, "neighbours_A": {"Ni": [2.23, 2.26]}, "next_atom_beyond_those_A": 2.65, "Voronoi_volume_A3": 17.2, "Bader_charge_e": 1.93}, "top_over_its_two_ends_eV": {"r²SCAN": [1.1, 0.75]}, "top_over_the_lowest_form_eV": {"r²SCAN": 2.7}}, {"hop": 5, "between_forms": ["one that isn't listed", "one that isn't listed"], "atoms_that_move_A": [["Si", 2.41]], "Si_at_the_top": {"height_A": 0.04, "neighbours_A": {"Ni": [2.2, 2.32], "Si": [2.32]}, "next_atom_beyond_those_A": 2.62, "Voronoi_volume_A3": 17.7, "Bader_charge_e": 0.27}, "top_over_the_lowest_form_eV": {"r²SCAN": 2.73}}, {"hop": 6, "between_forms": ["one that isn't listed", "one that isn't listed"], "atoms_that_move_A": [["Si", 2.49]], "Si_at_the_top": {"height_A": 1.26, "neighbours_A": {"Ni": [2.23, 2.28]}, "next_atom_beyond_those_A": 2.61, "Voronoi_volume_A3": 17.1, "Bader_charge_e": 0.4}, "top_over_the_lowest_form_eV": {"r²SCAN": 2.79}}, {"hop": 7, "between_forms": ["G", "H"], "atoms_that_move_A": [["Si", 2.46]], "Si_at_the_top": {"height_A": 1.25, "neighbours_A": {"Ni": [2.24, 2.28]}, "next_atom_beyond_those_A": 2.66, "Voronoi_volume_A3": 17.7, "Bader_charge_e": 0.35}, "top_over_its_two_ends_eV": {"r²SCAN": [0.98, 0.86]}, "top_over_the_lowest_form_eV": {"r²SCAN": 2.79}}], "lowest_route_along_[1-10]": {"hops_in_a_repeat": 16, "repeat_A": {"[1-10]": 3.81, "[33-2]": 0.0}, "highest_hop": 3, "migration_barrier_eV": {"r²SCAN": 2.13, "PBEsol": 2.07, "RPBE": 1.93}}, "lowest_route_along_[33-2]": {"hops_in_a_repeat": 23, "repeat_A": {"[1-10]": 1.9, "[33-2]": 6.32}, "highest_hop": 7, "migration_barrier_eV": {"r²SCAN": 2.79, "PBEsol": 2.55, "RPBE": 2.3}}}], "result": {"in the perfect crystal": {"migration_barrier_eV": {"r²SCAN": 1.44, "PBEsol": 1.31, "RPBE": 1.26}}, "along [1-10]": {"migration_barrier_eV": {"r²SCAN": 2.13, "PBEsol": 2.07, "RPBE": 1.93}}, "along [33-2]": {"migration_barrier_eV": {"r²SCAN": 2.79, "PBEsol": 2.55, "RPBE": 2.3}}, "segregation_energy_eV_negative_if_bound": {"r²SCAN": -0.54, "PBEsol": -0.73, "RPBE": -0.75}, "easiest_top_over_the_lowest_state_in_the_perfect_crystal_eV": {"r²SCAN": 1.58, "PBEsol": 1.34, "RPBE": 1.17}, "easiest_direction_less_the_perfect_crystal_eV": {"r²SCAN": 0.68, "PBEsol": 0.76, "RPBE": 0.67}, "agreement": "The methods agree on the sign. In r²SCAN, PBEsol and RPBE the migration barrier is higher along the boundary. They span 0.09 eV, or 12% of the largest.", "with_the_segregation_energy_counted": {"about": "That difference plus the segregation energy is the change in the activation energy of the flux that this defect carries, while it's dilute and in equilibrium with the perfect crystal. A strongly bound one soon fills its sites, and then gains less. Another defect may carry more.", "easiest_direction_less_the_perfect_crystal_eV": {"r²SCAN": 0.14, "PBEsol": 0.03, "RPBE": -0.08}, "agreement": "The methods disagree on the sign. In RPBE that flux has a lower activation energy along the boundary. In r²SCAN that flux has a higher activation energy along the boundary. In PBEsol the difference is within 0.05 eV of zero. They span 0.22 eV, or 157% of the largest."}, "log10_rates": {"about": "The common logarithm of (kT/h) exp(−E/kT), per second, with that migration barrier as E. The prefactor is assumed, and entropies and correlation are left out, so it may be off by a few powers of ten. It's for a defect that is already there.", "at_100_C": {"easiest direction": {"r²SCAN": -15.9, "PBEsol": -15.1, "RPBE": -13.2, "spread": 2.7}, "perfect crystal": {"r²SCAN": -6.6, "PBEsol": -4.8, "RPBE": -4.1, "spread": 2.5}}, "at_400_C": {"easiest direction": {"r²SCAN": -2.8, "PBEsol": -2.4, "RPBE": -1.3, "spread": 1.5}, "perfect crystal": {"r²SCAN": 2.4, "PBEsol": 3.3, "RPBE": 3.7, "spread": 1.3}}}}, "structures": {"of": "Al in place of Si, with one Si vacancy, at the boundary, relaxed in r²SCAN", "cell_A": [[5.7128, -6.3158, 0.0], [5.7128, 6.3158, 0.0], [0.0, 0.0, 23.3645]], "boundary_at_z_A": 11.68, "symbols": "Ni Ni Ni Ni Ni Ni Ni Ni Ni Si Si Si Si Si Si Si Si Si Si Si Si Ni Ni Ni Ni Ni Ni Ni Ni Ni Ni Ni Ni Ni Ni Ni Ni Ni Ni Ni Ni Ni Ni Ni Ni Ni Ni Ni Ni Ni Ni Ni Ni Ni Si Si Si Si Si Si Si Si Si Si Si Si Si Si Si Si Si Si Si Si Si Si Si Si Si Si Si Si Si Si Si Si Si Si Si Si Si Si Si Si Si Si Si Si Si Si Si Si Si Si Si Si Si Si Si Si Si Si Si Si Si Si Si Si Si Si Si Si Si Si Al", "lowest_form_A": [[1.74, 0.5, 0.0], [1.96, 3.96, 1.94], [1.96, 3.96, 21.42], [5.55, 0.5, 0.0], [5.77, 3.96, 1.94], [5.77, 3.96, 21.42], [9.36, 0.5, 0.0], [9.58, 3.96, 1.94], [9.58, 3.96, 21.42], [1.29, 2.95, 0.0], [3.23, 4.45, 0.0], [5.58, 6.23, 1.33], [5.58, 6.23, 22.03], [5.1, 2.95, 0.0], [7.04, 4.45, 0.0], [9.38, 6.23, 1.33], [9.38, 6.23, 22.03], [8.91, 2.95, 0.0], [10.85, 4.45, 0.0], [13.19, 6.23, 1.33], [13.19, 6.23, 22.03], [3.8, 1.08, 3.35], [3.81, 4.6, 5.15], [1.9, 1.71, 6.53], [1.9, 5.26, 8.33], [3.7, 2.36, 9.78], [3.79, 5.89, 11.68], [3.69, 2.36, 13.58], [1.9, 5.25, 15.03], [1.9, 1.7, 16.83], [3.81, 4.6, 18.22], [3.79, 1.08, 20.01], [7.6, 1.09, 3.37], [7.61, 4.59, 5.15], [5.69, 1.72, 6.58], [5.7, 5.19, 8.35], [7.62, 2.34, 9.8], [7.52, 5.71, 11.68], [7.62, 2.34, 13.57], [5.69, 5.19, 15.01], [5.69, 1.71, 16.79], [7.61, 4.59, 18.21], [7.6, 1.09, 19.99], [11.4, 1.08, 3.35], [11.42, 4.6, 5.15], [9.52, 1.72, 6.57], [9.51, 5.21, 8.35], [11.56, 2.33, 9.7], [11.33, 5.61, 11.68], [11.56, 2.33, 13.66], [9.51, 5.21, 15.01], [9.52, 1.72, 16.8], [11.42, 4.6, 18.21], [11.4, 1.08, 20.01], [1.87, 1.62, 2.1], [3.84, 3.44, 3.07], [1.9, 5.13, 3.87], [1.89, 0.53, 4.57], [3.8, 2.28, 5.36], [1.91, 4.04, 6.32], [3.81, 5.78, 7.13], [3.79, 1.18, 7.86], [1.93, 2.93, 8.58], [3.77, 4.72, 9.64], [-0.02, 0.12, 10.38], [4.38, 3.38, 11.68], [-0.02, 0.12, 12.99], [3.77, 4.72, 13.72], [1.92, 2.93, 14.79], [3.78, 1.17, 15.5], [3.81, 5.78, 16.23], [1.91, 4.03, 17.04], [3.8, 2.28, 18.0], [1.89, 0.52, 18.79], [1.9, 5.13, 19.5], [3.84, 3.43, 20.29], [1.86, 1.62, 21.27], [5.68, 1.62, 2.1], [7.64, 3.44, 3.07], [5.71, 5.12, 3.87], [5.7, 0.54, 4.59], [7.6, 2.28, 5.39], [5.71, 4.02, 6.35], [7.61, 5.76, 7.14], [7.61, 1.2, 7.85], [5.68, 2.86, 8.7], [7.61, 4.67, 9.63], [3.77, 0.09, 10.43], [6.82, 3.38, 11.68], [3.77, 0.09, 12.94], [7.61, 4.67, 13.74], [5.68, 2.85, 14.67], [7.6, 1.2, 15.52], [7.6, 5.76, 16.22], [5.7, 4.01, 17.01], [7.6, 2.28, 17.98], [5.69, 0.53, 18.77], [5.71, 5.13, 19.49], [7.64, 3.44, 20.29], [5.67, 1.62, 21.27], [9.48, 1.62, 2.1], [11.45, 3.44, 3.07], [9.52, 5.12, 3.88], [9.51, 0.54, 4.59], [11.42, 2.28, 5.36], [9.52, 4.03, 6.35], [11.41, 5.78, 7.14], [11.43, 1.15, 7.82], [9.54, 2.86, 8.69], [11.42, 4.65, 9.6], [7.5, 0.05, 10.41], [8.97, 1.89, 11.68], [11.0, 3.24, 11.68], [7.5, 0.06, 12.95], [11.42, 4.64, 13.77], [9.54, 2.86, 14.68], [11.43, 1.15, 15.55], [11.41, 5.78, 16.22], [9.52, 4.02, 17.01], [11.41, 2.28, 18.0], [9.51, 0.54, 18.77], [9.51, 5.12, 19.49], [11.45, 3.44, 20.29], [9.48, 1.62, 21.27], [1.91, 1.84, 11.68]], "top_of_the_easiest_route_A": [[1.74, 0.5, 0.0], [1.96, 3.96, 1.94], [1.96, 3.96, 21.42], [5.55, 0.5, 0.0], [5.77, 3.96, 1.94], [5.77, 3.96, 21.42], [9.36, 0.5, 0.0], [9.58, 3.96, 1.94], [9.58, 3.96, 21.42], [1.29, 2.95, 0.0], [3.23, 4.45, 0.0], [5.58, 6.23, 1.33], [5.58, 6.23, 22.03], [5.1, 2.95, 0.0], [7.04, 4.45, 0.0], [9.38, 6.23, 1.33], [9.38, 6.23, 22.03], [8.91, 2.95, 0.0], [10.85, 4.45, 0.0], [13.19, 6.23, 1.33], [13.19, 6.23, 22.03], [3.8, 1.08, 3.35], [3.82, 4.59, 5.12], [1.91, 1.7, 6.51], [1.96, 5.18, 8.24], [3.81, 2.31, 9.72], [3.88, 5.78, 11.67], [3.66, 2.41, 13.66], [1.88, 5.27, 15.08], [1.87, 1.74, 16.86], [3.8, 4.62, 18.24], [3.78, 1.09, 20.03], [7.6, 1.08, 3.36], [7.62, 4.58, 5.12], [5.71, 1.71, 6.55], [5.72, 5.2, 8.33], [7.63, 2.4, 9.66], [7.61, 5.69, 11.71], [7.59, 2.39, 13.73], [5.67, 5.26, 15.05], [5.66, 1.75, 16.84], [7.6, 4.61, 18.24], [7.59, 1.1, 20.01], [11.41, 1.08, 3.35], [11.43, 4.6, 5.12], [9.55, 1.72, 6.54], [9.47, 5.22, 8.29], [11.5, 2.24, 9.75], [11.3, 5.9, 11.81], [11.5, 2.4, 13.62], [9.49, 5.25, 15.07], [9.51, 1.75, 16.83], [11.41, 4.62, 18.24], [11.39, 1.1, 20.03], [1.87, 1.63, 2.09], [3.84, 3.43, 3.05], [1.91, 5.13, 3.86], [1.9, 0.52, 4.56], [3.81, 2.28, 5.35], [1.91, 4.0, 6.29], [3.84, 5.77, 7.1], [3.8, 1.14, 7.8], [1.91, 2.86, 8.59], [4.07, 3.39, 11.7], [0.06, 0.02, 10.39], [0.01, 0.12, 13.01], [3.76, 4.76, 13.78], [1.86, 2.96, 14.82], [3.76, 1.2, 15.56], [3.78, 5.81, 16.27], [1.89, 4.06, 17.07], [3.77, 2.31, 18.03], [1.88, 0.54, 18.81], [1.89, 5.15, 19.51], [3.84, 3.44, 20.31], [1.86, 1.63, 21.28], [5.68, 1.62, 2.1], [7.65, 3.42, 3.06], [5.72, 5.13, 3.85], [5.7, 0.53, 4.59], [7.62, 2.27, 5.37], [5.72, 4.02, 6.31], [7.61, 5.76, 7.09], [7.64, 1.14, 7.81], [5.71, 2.86, 8.59], [7.64, 4.7, 9.58], [3.8, 0.02, 10.37], [5.79, 1.77, 11.01], [7.71, 3.3, 11.71], [3.71, 0.15, 13.05], [7.58, 4.7, 13.82], [5.64, 2.91, 14.73], [7.58, 1.2, 15.58], [7.58, 5.8, 16.27], [5.69, 4.05, 17.04], [7.58, 2.31, 18.0], [5.68, 0.56, 18.8], [5.7, 5.14, 19.51], [7.64, 3.44, 20.3], [5.66, 1.63, 21.28], [9.48, 1.63, 2.09], [11.46, 3.44, 3.06], [9.52, 5.13, 3.86], [9.52, 0.53, 4.57], [11.43, 2.3, 5.34], [9.54, 4.03, 6.31], [11.43, 5.74, 7.18], [11.45, 1.16, 7.79], [9.61, 2.91, 8.61], [12.57, 5.11, 10.26], [9.51, -1.63, 9.58], [9.51, 1.73, 10.94], [11.19, 3.48, 11.64], [7.62, 0.17, 12.94], [11.4, 4.75, 13.82], [9.54, 2.91, 14.72], [11.41, 1.21, 15.54], [11.39, 5.81, 16.27], [9.5, 4.04, 17.05], [11.39, 2.31, 18.02], [9.5, 0.55, 18.8], [9.5, 5.14, 19.51], [11.45, 3.44, 20.31], [9.47, 1.63, 21.28], [1.91, 1.85, 11.62]]}, "run_times": ["search for forms and paths on the learned potential PET-MAD (125 atoms): 3,433 s on 16 vCPUs (Intel Xeon).", "r²SCAN relaxations of forms, paths and saddles in the DFT code, 17 runs (125 atoms): 16 to 180 s each on one H100.", "force constants on the learned potential PET-MAD, from which DFT's optimiser starts, 13 runs (125 atoms): 36 to 240 s each on 8 vCPUs (AMD EPYC, Intel Xeon).", "search for forms and paths on the learned potential PET-MAD, 11 runs (95 to 125 atoms): 4 to 1,589 s each on 8 vCPUs (AMD EPYC, Intel Xeon).", "r²SCAN single point, with a search for lower electronic states, in the DFT code, 16 runs (125 atoms): 30 to 44 s each on one H100.", "PBEsol stresses of the perfect crystal, for its lattice, in the DFT code (3 atoms): 6 s on 16 vCPUs (AMD EPYC).", "PBEsol single point, with a search for lower electronic states, in the DFT code, 10 runs (95 to 126 atoms): 166 to 422 s each on 8 vCPUs (AMD EPYC, AMD EPYC 9755).", "RPBE stresses of the perfect crystal, for its lattice, in the DFT code (3 atoms): 6 s on 16 vCPUs (AMD EPYC).", "RPBE single point, with a search for lower electronic states, in the DFT code, 10 runs (95 to 126 atoms): 197 to 457 s each on 8 vCPUs (AMD EPYC, AMD EPYC 9755).", "r²SCAN single point, with a search for lower electronic states, in the DFT code (126 atoms): 26 s on one H200.", "r²SCAN relaxations of forms, paths and saddles in the DFT code, 6 runs (95 atoms): 128 to 312 s each on 8 vCPUs (AMD EPYC 9755, Intel Xeon 6975P-C).", "r²SCAN single point, with a search for lower electronic states, in the DFT code, 8 runs (95 to 96 atoms): 455 to 604 s each on 8 vCPUs (AMD EPYC, AMD EPYC 9755, Intel Xeon)."]}